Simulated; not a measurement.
{"formula": "Bi4Ru2O11", "space_group": "P-1", "property": "orbital make-up of the electronic states", "method": {"name": "r²SCAN, with Löwdin's projections of the states", "program": "our DFT code", "known_error": "In our tests on 61 crystals, our DFT code and VASP agreed within 0.05 eV on a centre and 1 point on a share nine times in ten, but another choice of orbitals often changes a share by 10 to 60% of itself, and typically moves a centre by 0.1 eV, or by 0.3 for an early metal's d and 0.7 for a metal's p."}, "notes": ["Our DFT code projects the states on free atoms' orbitals, made orthogonal by Löwdin's method, and our own script averages over energy, so counts and shares are approximate.", "A shell's centre is the mean energy of the middle 80% of its filled states, over all its element's atoms, and its marks are the means around their 10% and 90% points. Its count includes its share of the bonds, so a formally empty shell has one too.", "What a shell has below the lowest energy that is counted, as in the 2s bands of N, O and F, is left out, so its count can be short.", "Energies are from the valence-band top, and states are counted down to −12 eV, or −17 for Bi 6s. A shell may have gaps between its marks, so its centre is a mean and needn't be a level. Weight in a distant band can pull a mark far out, and the centre too.", "The shares of the highest filled and the lowest empty state are means over any states that are degenerate with them. Those within 0.3 eV can differ, since a flatter band nearby can outweigh that state.", "The rest of the states lies in shells that aren't named, such as most elements' outer s, or in no orbital, as between the atoms. Most metals' empty p shells aren't projected on, so their neighbours' counts and shares take in part of that weight.", "These states are calculated without spin–orbit coupling, which would split Bi 6p.", "The remaining notes are on the crystal's structure and ground state.", "The ground state's band edges weren't searched for again with spin–orbit coupling, so its gap with that may be too wide. The ground state's two gaps alone don't show whether spin–orbit coupling has inverted the bands.", "The magnetic orders were compared without spin–orbit coupling, which is strong on Ru, and can change which is lowest.", "r²SCAN can choose the wrong magnetic order, or give one to a crystal that really has none."], "caution": "The crystal's structure or ground state is in some doubt; see the notes after the results.", "structure": {"cell": {"a": 6.494, "b": 7.497, "c": 9.854, "alpha": 79.18, "beta": 88.64, "gamma": 89.96}, "sites": [["Bi", "2i", 0.0232, 0.0493, 0.3218], ["Bi", "2i", 0.1026, 0.5476, 0.3318], ["Bi", "2i", 0.2558, 0.3739, 0.0183], ["Bi", "2i", 0.253, 0.8753, 0.0216], ["Ru", "2i", 0.431, 0.2041, 0.6857], ["Ru", "2i", 0.4347, 0.7032, 0.6885], ["O", "2i", 0.0371, 0.0882, 0.1052], ["O", "2i", 0.0831, 0.6142, 0.1139], ["O", "2i", 0.1404, 0.2465, 0.6502], ["O", "2i", 0.1391, 0.668, 0.6744], ["O", "2i", 0.2725, 0.2744, 0.268], ["O", "2i", 0.2764, 0.8449, 0.2659], ["O", "2i", 0.3481, 0.946, 0.7167], ["O", "2i", 0.3865, 0.1825, 0.8858], ["O", "2i", 0.4093, 0.6328, 0.896], ["O", "2i", 0.5044, 0.5428, 0.3267], ["O", "2i", 0.492, 0.7866, 0.5011]], "relaxed_in": "r²SCAN", "starting_structure": "a guess, made by putting other elements into another crystal's structure, and relaxing or resizing it with learned potentials"}, "values": {"filled_shells": {"Bi 6s": {"electrons_per_atom": 1.7, "centre_eV": -8.81, "lower_mark_eV": -10.7, "upper_mark_eV": -1.4}, "Bi 6p": {"electrons_per_atom": 1.3, "centre_eV": -4.34, "lower_mark_eV": -6.3, "upper_mark_eV": -1.9}, "Ru 4d": {"electrons_per_atom": 5.6, "centre_eV": -4.27, "lower_mark_eV": -7.0, "upper_mark_eV": -0.6}, "O 2p": {"electrons_per_atom": 4.9, "centre_eV": -3.45, "lower_mark_eV": -6.6, "upper_mark_eV": -1.2}}, "shares_within_0.3_eV_of_the_valence_band_top_percent": {"O 2p": 58, "Ru 4d": 31, "Bi 6s": 6, "Bi 6p": 2, "the rest": 3}, "shares_within_0.3_eV_of_the_conduction_band_bottom_percent": {"Ru 4d": 63, "O 2p": 25, "Bi 6p": 8, "Bi 6s": 1, "the rest": 3}, "shares_of_the_highest_filled_state_percent": {"O 2p": 58, "Ru 4d": 30, "Bi 6s": 7, "Bi 6p": 2, "the rest": 3}, "shares_of_the_lowest_empty_state_percent": {"Ru 4d": 69, "O 2p": 19, "Bi 6p": 8, "the rest": 3}}, "ground_state": {"method": "r²SCAN", "program": "our DFT code", "energy_above_hull_meV_per_atom": 2, "magnetic_order": "antiferromagnetic"}, "notes_on_the_results": {"notes": ["The remaining notes are on the crystal's structure and ground state.", "Without a U, the gap in r²SCAN of a compound with moments on an open d shell can be several times too narrow."]}, "run_times": {"this_property": ["Our DFT code, r²SCAN single point with density of states (68 atoms, 36 k-points, 240-point k-mesh for the density of states, spin-polarised): 15 min on 16 vCPUs (AMD EPYC)."]}}